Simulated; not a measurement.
{"formula": "FrRb4F5", "space_group": "C2/m", "property": "Bader charges", "method": {"name": "r²SCAN, with Bader's analysis of the density", "program": "our DFT code", "known_error": "In our tests on over 100 crystals, our DFT code's and VASP's mean charges of an element differed by 0.01 e in the median, and by about 0.3 e at most, in perchlorates, where our DFT code's match a calculation with all the electrons."}, "notes": ["A Bader charge is not an oxidation state: in a salt it's usually smaller, and in an alloy it also counts how the atoms share the space.", "Our own script averages the atoms' charges, and gives any maximum of the density on a bond between two like atoms of a non-metal or metalloid to those atoms.", "The values leave out spin–orbit coupling.", "The remaining notes are on the crystal's structure and ground state.", "Nearly all the compounds of Fr from which the hull is built are copies of like elements' compounds, so a missing competing phase is likelier than usual.", "The gap of a halide in r²SCAN is typically 25 to 35% too narrow, by our tests.", "With spin–orbit coupling a gap in r²SCAN is usually too narrow, so it needn't be nearer the real one than the gap without."], "structure": {"cell": {"a": 13.472, "b": 4.064, "c": 9.953, "beta": 119.44}, "sites": [["Fr", "2a", 0, 0, 0], ["Rb", "4i", 0.2006, 0, 0.7938], ["Rb", "4i", 0.4014, 0, 0.5969], ["F", "2c", 0, 0, 0.5], ["F", "4i", 0.2048, 0, 0.3133], ["F", "4i", 0.3904, 0, 0.1096]], "relaxed_in": "r²SCAN", "starting_structure": "a guess, made by putting other elements into another crystal's structure, with its cell estimated from like compounds, by learned potentials and a fit to DFT's volumes"}, "values": {"mean_charges_e": {"Fr": 0.9, "Rb": 0.88, "F": -0.89}, "mean_basin_volumes_Å3": {"Fr": 38.4, "Rb": 26.6, "F": 18.4}}, "ground_state": {"method": "r²SCAN", "program": "our DFT code", "energy_above_hull_meV_per_atom": 10, "magnetic_order": "none"}, "run_times": {"this_property": ["Our DFT code, r²SCAN single point with Bader charges (10 atoms, 180 k-points): 12 s on 4 vCPUs (AMD EPYC)."]}}